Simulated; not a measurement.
{"material": "perovskite CaTiO₃ with 6 Hf for Ti in 8 formula units, with its cations in a quasi-random order, stress-free", "wanted": "its energy against competing phases", "series": ["perovskite ATiO₃ with 6 Hf for Ti in 8 formula units, with its cations in a quasi-random order, stress-free: A changes", "perovskite CaTiO₃ with 6 M for Ti in 8 formula units, with its cations in a quasi-random order, stress-free: M changes", "perovskite CaTiO₃ with n times 1 Hf for Ti, with its cations in a quasi-random order, stress-free: the share changes"], "method": "Plane-wave PAW DFT in VASP 6.6.1 (a patched build, r10), at 0 K and without spin, in a neutral periodic cell, Ca₈Ti₂Hf₆O₂₄. It has a cutoff of 600 eV, mostly the GW potentials, a correction for Pulay stress, and 8 k-points, moved a quarter of a step off Γ. Its cations' order is the one in that cell whose pair correlations are nearest to a random alloy's. The learned potential PET-MAD searched for distortions from 34 shaken starts, and PBEsol relaxed its lowest 2 minima and went on from the lowest. As the cell repeats, its remaining Ti atoms form endless rows of sites under 4 Å apart. Each functional relaxed the atoms and the lattice itself, and went on downhill wherever a vibration at Γ was unstable, alone or with a strain, whose stiffness was taken from the learned potential. So only distortions with this cell's period were tried. Each other phase has its own search and relaxations, in a cell and on a k-mesh of its own. HSE06's energies are for the r²SCAN+rVV10 structures, as PBEsol's on a fine k-mesh plus the hybrid's change from it on a coarse one.", "definitions": "A formula unit is that of the undoped host, CaTiO₃, with its share of any added or missing atoms. Energies have no zero-point or thermal part, and no surfaces. A cell's framework is the bonds of the cations on Ti's sites, up to 1.3 times each one's mean length. The cell counts as its phase while it keeps most of the ideal framework's bonds, gains few others, and keeps roughly its shape, so it may be tilted, distorted, or rebuilt around a dopant. Coordinations are Hoppe's effective ones. Other compounds of these elements, which weren't tried, may lie lower.", "known_errors": ["These energies have no check against measurements for such oxides.", "In four cases, finer k-meshes moved these energies by up to 1.5 meV per formula unit (6% of that difference), and HSE06's by up to 4 meV (1% of that one).", "A doped cell is one arrangement, and not an average over them. So the arrangement, and the cell's shape, can decide the sign of a change, and of a trend with the share.", "The learned potential slightly favours polar forms. Of the first 135 cells that were searched again from another seed, two ended lower, by 1 and 4 meV per formula unit. "], "a_formula_unit_could_split_into": {"perovskite CaTiO₃": 0.25, "perovskite CaHfO₃": 0.75}, "its energy over the compounds into which it could split, in meV per formula unit": {"r²SCAN+rVV10": 51.7, "PBEsol": 49.5, "LDA": 55.8, "HSE06": 51.4, "methods_agree_on_the_sign": "yes"}, "each_phase_in_r²SCAN+rVV10": {"perovskite": {"space_group": "P1", "a_b_c_A": [3.936, 3.926, 3.961], "volume_per_formula_unit_A3": 61.17, "mean_bond_A_and_coordination": {"Ca": [2.445, 6.7], "Hf": [2.072, 6.0], "Ti": [1.956, 5.4]}, "framework's_bonds": {"ideal": 48, "lost": 0, "new": 0}, "largest_shift_from_an_ideal_site_A": 0.67, "HSE06_gap_eV": 4.85}, "perovskite CaTiO₃": {"space_group": "Pnma", "a_b_c_A": [3.813, 3.813, 3.802], "volume_per_formula_unit_A3": 55.25, "mean_bond_A_and_coordination": {"Ca": [2.462, 7.7], "Ti": [1.953, 6.0]}, "framework's_bonds": {"ideal": 24, "lost": 0, "new": 0}, "largest_shift_from_an_ideal_site_A": 0.44, "HSE06_gap_eV": 3.97}, "perovskite CaHfO₃": {"space_group": "Pnma", "a_b_c_A": [3.98, 3.98, 3.971], "volume_per_formula_unit_A3": 62.87, "mean_bond_A_and_coordination": {"Ca": [2.443, 6.4], "Hf": [2.079, 6.0]}, "framework's_bonds": {"ideal": 24, "lost": 0, "new": 0}, "largest_shift_from_an_ideal_site_A": 0.62, "HSE06_gap_eV": 6.17}}, "run_times": ["a search with the learned potential PET-MAD, 3 runs (20 to 40 atoms): 56 to 205 s each on 16 vCPUs (AMD EPYC, Intel Xeon).", "PBEsol relaxation in VASP, 3 runs (40 atoms): 185 to 638 s each on 32 vCPUs (AMD EPYC, Intel Xeon).", "PBEsol forces on displaced atoms in VASP, 13 runs (40 atoms): 1,586 to 2,931 s each on 32 vCPUs (AMD EPYC, Intel Xeon).", "r²SCAN+rVV10 relaxation in VASP (40 atoms): 1,094 s on 32 vCPUs (AMD EPYC).", "PBEsol permittivity and Born charges by perturbation theory in VASP, 2 runs (40 atoms): 1,380 to 1,394 s each on 32 vCPUs (AMD EPYC).", "r²SCAN+rVV10 forces on displaced atoms in VASP, 9 runs (40 atoms): 673 to 2,556 s each on 32 vCPUs (AMD EPYC, Intel Xeon).", "r²SCAN+rVV10 relaxation under constant forces in VASP, 2 runs (40 atoms): 958 to 1,242 s each on 32 vCPUs (AMD EPYC, Intel Xeon).", "r²SCAN+rVV10 levels on a fine mesh in VASP (40 atoms): 1,629 s on 32 vCPUs (Intel Xeon).", "PBEsol relaxation under constant forces in VASP, 2 runs (40 atoms): 262 to 313 s each on 32 vCPUs (AMD EPYC).", "PBEsol levels on a fine mesh in VASP, 2 runs (40 atoms): 835 to 992 s each on 32 vCPUs (AMD EPYC).", "LDA relaxation in VASP (40 atoms): 455 s on 32 vCPUs (AMD EPYC).", "LDA forces on displaced atoms in VASP, 7 runs (40 atoms): 176 to 1,310 s each on 32 vCPUs (AMD EPYC).", "LDA permittivity and Born charges by perturbation theory in VASP (40 atoms): 3,067 s on 32 vCPUs (AMD EPYC).", "LDA relaxation under constant forces in VASP, 2 runs (40 atoms): 321 to 352 s each on 32 vCPUs (AMD EPYC).", "LDA levels on a fine mesh in VASP (40 atoms): 566 s on 32 vCPUs (AMD EPYC).", "HSE06 single point in VASP, 3 runs (20 to 40 atoms): 391 to 1,475 s each on 32 vCPUs (AMD EPYC, Intel Xeon).", "dielectric-dependent hybrid single point in VASP (40 atoms): 1,631 s on 32 vCPUs (AMD EPYC).", "PBEsol relaxation in VASP, 4 runs (20 atoms): 103 to 194 s each on 16 vCPUs (AMD EPYC, Intel Xeon).", "PBEsol forces on displaced atoms in VASP, 4 runs (20 atoms): 459 to 638 s each on 16 vCPUs (AMD EPYC, Intel Xeon).", "r²SCAN+rVV10 relaxation in VASP, 2 runs (20 atoms): 630 to 703 s each on 16 vCPUs (AMD EPYC).", "PBEsol permittivity and Born charges by perturbation theory in VASP, 2 runs (20 atoms): 519 to 872 s each on 16 vCPUs (AMD EPYC).", "r²SCAN+rVV10 forces on displaced atoms in VASP, 5 runs (20 atoms): 498 to 1,066 s each on 16 vCPUs (AMD EPYC, Intel Xeon).", "LDA relaxation in VASP, 2 runs (20 atoms): 141 to 231 s each on 16 vCPUs (AMD EPYC).", "LDA forces on displaced atoms in VASP, 4 runs (20 atoms): 151 to 623 s each on 16 vCPUs (AMD EPYC).", "PBEsol levels on a fine mesh in VASP, 2 runs (20 atoms): 107 to 204 s each on 16 vCPUs (AMD EPYC, Intel Xeon)."]}